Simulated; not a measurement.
{"material": "Fm-3m BaO(100) on Pnma Sb₂S₃(100)", "family": "junctions of semiconductors and insulators", "design": {"substrate": "Sb2S3", "film": "BaO", "fit": 1}, "method": "One abrupt interface between two stoichiometric slabs in vacuum, at 0 K, with the film strained to the substrate. Each crystal was relaxed beforehand in r²SCAN+rVV10 in VASP. The learned potential PET-MAD ranked its faces and endings, and with D3 chose the arrangement, and but for a ferromagnet set the film's thinning and inner displacements and each slab's far face, which DFT holds as they are. r²SCAN+rVV10 in our DFT code (PAW, 480 eV, dipole correction) relaxed up to 6 Å on each side of the interface, and the same atoms of each slab alone, for up to three pairs of endings. The values are those of the pair with the highest work of separation less what its two cuts cost in the potential. Band edges are those of the unstrained bulk crystals in HSE06, plus any spin–orbit shift from r²SCAN in VASP, lined up by the atoms' potentials in each slab's middle, and followed to the interface along any field there.", "check_against_measurements": {"summary": "The valence offsets were compared with published measurements on 103 pairs, whatever face was measured, and the conduction offsets on 40, many of them derived from measured gaps. They were 0.91 and 0.93 eV off (root mean square). Half of the valence offsets were within 0.38 eV, but 19 missed by over 1 eV, and the worst by 3.9 eV. Sorted afterwards, those with a face that is said to be made neutral by a partly filled plane, or with a warning of a field, did no better than predicting no change, and those with a gap of over 6 eV were about 1.2 eV off. The work and the dipole are unchecked. About a fifth of the library was added after this comparison: most of its magnets, ordered alloys and semimetals, every crystal of over 24 atoms, and those with Pr, Nd or a noble gas.", "properties": {"valence offset": {"bar": "missed, with a mean error in a change of 0.92 eV, against a bar of 0.35 and 1.76 for predicting no change", "least_change_taken_as_resolved": "0.95 eV"}, "conduction offset": {"bar": "missed, with a mean error in a change of 0.70 eV, against a bar of 0.35 and 1.42 for predicting no change", "least_change_taken_as_resolved": "0.95 eV"}}}, "known_limit": "Our DFT code often warns that a k-mesh, which is shifted off Γ, lacks the crystal's symmetry. For 107 bulk crystals with that warning, the HSE06 gaps were within 0.1 eV of VASP's. Its effect on the slabs is untested.", "warnings": ["Nothing tests whether the two crystals would react, or whether this interface could be grown. Other faces, endings or oxygen contents can give very different values."], "substrate": {"formula": "Sb2S3", "space_group": "Pnma", "lattice_lengths_A": [11.443, 3.839, 11.22], "face": "(100)", "cells_in_the_ending": 1, "outer_planes_before_relaxing": "S, SbS at 0.8 Å, SbS at 1.9 Å, SbS at 2.8 Å", "hse06_gap_eV": 1.78, "spin_orbit_coupling_included": true, "bare_ionisation_energy_eV": 5.79, "bare_electron_affinity_eV": 4.0}, "film": {"formula": "BaO", "space_group": "Fm-3m", "lattice_lengths_A": [5.516, 5.516, 5.516], "face": "(100)", "cells_in_the_ending": 1, "outer_planes_before_relaxing": "BaO, BaO at 2.8 Å", "hse06_gap_eV": 3.23, "spin_orbit_coupling_included": true, "bare_ionisation_energy_eV": 3.81, "bare_electron_affinity_eV": 0.59}, "fit": "3 cells of BaO(100) on 1 of Sb₂S₃(100), with [011] along [010], in 43.1 Å² and 82 atoms; the film is strained by −1.6% and −4.1% in the plane and +2.2% along its normal", "values": {"valence_offset_eV": 1.01, "conduction_offset_eV": 2.45, "work_of_separation_J_per_m2": 0.34, "shortest_distance_across_A": 3.38, "interface_dipole_eV": -0.96, "alignment": "staggered (type II), with the lower conduction edge in Sb₂S₃ and the higher valence edge in BaO"}, "standard_errors": {}, "definitions": {"valence_offset_eV": "The film's valence edge less the substrate's.", "conduction_offset_eV": "The film's conduction edge less the substrate's.", "work_of_separation_J_per_m2": "The energy to part the interface into two relaxed slabs, with the film still strained.", "shortest_distance_across_A": "The shortest distance between an atom of the substrate and one of the film.", "interface_dipole_eV": "How far joining raises the film's levels against the substrate's, from where a common vacuum level puts them."}, "search": ["the learned potential PET-MAD, with D3's dispersion, relaxed 32 placings, and has a work of separation of 0.53 J/m² for this one", "Sb₂S₃ ends, before relaxing and in one cell of its face, in S, SbS at 0.8 Å, SbS at 1.9 Å, SbS at 2.8 Å", "BaO ends, before relaxing and in one cell of its face, in BaO, BaO at 2.8 Å"], "other_endings": [], "bonding": "shortest distance across 3.38 Å (O–S, the film's atom first); contacts within 1.17 times their covalent radii and 0.7 Å of both atoms' shortest: Ba–S 7.0 per nm² at 3.41–3.62 Å, Ba–Sb 4.6 per nm² at 3.91–4.02 Å", "structure": {"cell_A": [[3.839, 0.0, 0.0], [0.0, 11.22, 0.0], [0.0, 0.0, 56.0]], "symbols": "S Sb S S Sb Sb S S Sb S S Sb S S Sb Sb S S Sb S S Sb S S Sb Sb S S Sb S S Sb S S Sb Sb S S Sb S Ba O Ba O Ba O Ba O Ba O Ba O Ba O Ba O Ba O Ba O Ba O Ba O Ba O Ba O Ba O Ba O Ba O Ba O Ba O Ba O Ba O", "substrate_atoms": 40, "positions_from_the_learned_potential_A": [[0.95, 2.08, 7.19], [2.87, 0.43, 7.88], [2.87, 4.95, 7.93], [0.96, 9.77, 9.0], [0.95, 3.83, 9.11], [2.87, 7.6, 9.86], [2.87, 1.31, 10.15], [0.95, 6.25, 10.9], [0.95, 10.8, 11.24], [2.87, 9.02, 11.91], [0.96, 3.47, 12.92], [2.88, 5.22, 13.57], [2.88, 0.68, 13.84], [0.96, 6.98, 14.69], [0.96, 1.95, 14.93], [2.88, 9.27, 15.59], [2.88, 4.24, 15.84], [0.96, 10.54, 16.68], [0.96, 6.0, 16.96], [2.88, 7.75, 17.61], [0.96, 2.14, 18.64], [2.88, 0.39, 19.29], [2.88, 4.93, 19.56], [0.96, 9.85, 20.41], [0.96, 3.66, 20.66], [2.88, 7.56, 21.31], [2.88, 1.37, 21.56], [0.96, 6.29, 22.41], [0.96, 10.83, 22.68], [2.88, 9.08, 23.33], [0.96, 3.51, 24.37], [2.88, 5.3, 24.94], [2.89, 0.76, 25.37], [0.96, 7.03, 26.06], [0.97, 2.06, 26.4], [2.88, 9.5, 27.07], [2.89, 4.32, 27.26], [0.96, 10.63, 28.28], [0.96, 6.05, 28.29], [2.88, 7.76, 28.94], [0.94, 4.29, 48.81], [2.86, 6.16, 48.64], [2.86, 6.16, 46.01], [0.94, 4.3, 46.07], [0.94, 4.29, 43.17], [2.86, 6.16, 43.17], [2.86, 6.16, 40.35], [0.94, 4.29, 40.35], [0.94, 4.29, 37.53], [2.86, 6.16, 37.53], [2.86, 6.17, 34.68], [0.94, 4.29, 34.67], [0.95, 8.06, 31.81], [2.85, 6.14, 32.07], [0.94, 0.55, 48.81], [2.86, 2.42, 48.64], [2.86, 2.42, 46.01], [0.94, 0.56, 46.07], [0.94, 0.55, 43.17], [2.86, 2.42, 43.17], [2.86, 2.42, 40.35], [0.94, 0.55, 40.35], [0.94, 0.55, 37.53], [2.86, 2.42, 37.53], [2.85, 2.38, 34.67], [0.94, 0.56, 34.79], [0.93, 4.27, 31.9], [2.85, 2.38, 32.04], [0.94, 8.03, 48.81], [2.86, 9.9, 48.64], [2.86, 9.9, 46.01], [0.94, 8.04, 46.07], [0.94, 8.03, 43.17], [2.86, 9.9, 43.17], [2.86, 9.9, 40.35], [0.94, 8.03, 40.35], [0.94, 8.03, 37.53], [2.86, 9.9, 37.53], [2.86, 9.91, 34.7], [0.94, 8.02, 34.73], [0.94, 0.53, 31.73], [2.85, 9.94, 32.14]], "relaxed_positions_A": [[0.95, 2.08, 7.19], [2.87, 0.43, 7.88], [2.87, 4.95, 7.93], [0.96, 9.77, 9.0], [0.95, 3.83, 9.11], [2.87, 7.6, 9.86], [2.87, 1.31, 10.15], [0.95, 6.25, 10.9], [0.95, 10.8, 11.24], [2.87, 9.02, 11.91], [0.96, 3.47, 12.92], [2.88, 5.22, 13.57], [2.88, 0.68, 13.84], [0.96, 6.98, 14.69], [0.96, 1.95, 14.93], [2.88, 9.27, 15.59], [2.88, 4.24, 15.84], [0.96, 10.54, 16.68], [0.96, 6.0, 16.96], [2.88, 7.75, 17.61], [0.96, 2.14, 18.64], [2.88, 0.39, 19.29], [2.88, 4.93, 19.56], [0.96, 9.85, 20.41], [0.96, 3.66, 20.66], [2.88, 7.56, 21.31], [2.88, 1.37, 21.56], [0.96, 6.29, 22.41], [0.96, 10.83, 22.68], [2.88, 9.08, 23.33], [0.96, 3.52, 24.38], [2.88, 5.3, 25.01], [2.88, 0.73, 25.33], [0.96, 7.02, 26.14], [0.96, 2.02, 26.39], [2.88, 9.45, 27.14], [2.88, 4.29, 27.29], [0.96, 10.62, 28.31], [0.97, 6.04, 28.39], [2.88, 7.76, 29.04], [0.94, 4.28, 48.78], [2.86, 6.14, 48.6], [2.86, 6.15, 45.97], [0.94, 4.28, 46.04], [0.94, 4.28, 43.14], [2.86, 6.15, 43.14], [2.86, 6.15, 40.32], [0.94, 4.28, 40.32], [0.94, 4.28, 37.5], [2.86, 6.15, 37.5], [2.86, 6.15, 34.65], [0.94, 4.28, 34.56], [0.94, 8.06, 31.86], [2.86, 6.12, 32.0], [0.94, 0.54, 48.78], [2.86, 2.4, 48.6], [2.86, 2.41, 45.97], [0.94, 0.54, 46.04], [0.94, 0.54, 43.14], [2.86, 2.41, 43.14], [2.86, 2.41, 40.32], [0.94, 0.54, 40.32], [0.94, 0.54, 37.5], [2.86, 2.41, 37.5], [2.86, 2.38, 34.65], [0.94, 0.55, 34.64], [0.94, 4.25, 31.86], [2.86, 2.38, 32.02], [0.94, 8.02, 48.78], [2.86, 9.88, 48.6], [2.86, 9.89, 45.97], [0.94, 8.02, 46.04], [0.94, 8.02, 43.14], [2.86, 9.89, 43.14], [2.86, 9.89, 40.32], [0.94, 8.02, 40.32], [0.94, 8.02, 37.5], [2.86, 9.89, 37.5], [2.86, 9.91, 34.68], [0.94, 8.01, 34.61], [0.94, 0.52, 31.75], [2.86, 9.92, 32.11]], "largest_force_eV_per_A": 0.045}, "run_times": ["structure search with the learned potential PET-MAD and D3 (82 atoms): 106 s on 16 vCPUs (AMD EPYC).", "r²SCAN+rVV10 potentials and edges of a bulk crystal in our DFT code, 2 runs (2 to 20 atoms): 4 to 6 s each on 16 vCPUs (AMD EPYC).", "HSE06 band edges of a bulk crystal in our DFT code, 2 runs (2 to 20 atoms): 5 to 18 s each on 16 vCPUs (AMD EPYC).", "r²SCAN+rVV10 relaxation of a slab in our DFT code, 3 runs (40 to 82 atoms): 83 to 382 s each on 16 vCPUs (Intel Xeon).", "r²SCAN+rVV10 single point of a slab in our DFT code, 3 runs (40 to 82 atoms): 15 to 98 s each on 16 vCPUs (AMD EPYC)."]}